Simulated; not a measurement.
{"formula": "MgSb2F12", "space_group": "P-1", "property": "effective masses", "method": {"name": "r²SCAN+rVV10 without spin–orbit coupling or phonons, as the bare bands' conductivity masses, averaged over each edge's carriers at 300 K", "program": "The DFT code and BoltzTraP2 26.3.1", "known_error": "We have no test on bands as narrow as its holes', whose masses depend strongly on the functional, and whose real carriers often hop as small polarons, while in our tests the electrons' masses of 12 semiconductors were 8% off HSE06's."}, "notes": ["A carrier's mass is the harmonic mean over directions.", "The distance to the next band is the least at one k-point, among the states within 0.1 eV of the edge.", "A density-of-states mass gives the effective density of states at 300 K, and can lie under the conductivity mass where a band isn't parabolic.", "Values are capped at 50 mₑ. A heavier mass is only rough, and the interpolation's noise can make it far too light.", "Coordinates of k are in the reciprocal axes of the conventional cell.", "The remaining notes are on the crystal's structure and ground state.", "The gap of a halide in r²SCAN+rVV10 is typically 25 to 35% too narrow, by our tests."], "structure": {"cell": {"a": 4.933, "b": 5.337, "c": 8.507, "alpha": 74.33, "beta": 89.59, "gamma": 63}, "sites": [["Mg", "1a", 0, 0, 0], ["Sb", "2i", 0.2654, 0.5104, 0.7337], ["F", "2i", 0.0092, 0.7339, 0.8724], ["F", "2i", 0.0345, 0.2604, 0.4468], ["F", "2i", 0.0737, 0.26, 0.807], ["F", "2i", 0.4502, 0.7464, 0.0636], ["F", "2i", 0.4575, 0.7456, 0.7112], ["F", "2i", 0.4617, 0.7467, 0.3708]], "relaxed_in": "r²SCAN+rVV10", "starting_structure": "a guess, made by putting other elements into another crystal's structure, and relaxing or resizing it with learned potentials"}, "values": {"electron_mass_mₑ": 0.8, "electron_masses_by_direction_mₑ": {"normal to the ac plane": 0.77, "at 3° from [10−1]": 0.81, "at 27° from [101]": 0.83}, "electron_mass_within_layers_mₑ": 0.8, "electron_density_of_states_mass_mₑ": 0.79, "effective_density_of_conduction_states_at_300_K_per_cm3": 1.7e+19, "conduction_bottom_at": "Γ", "distance_to_the_next_conduction_band_eV": 0.96, "hole_mass_mₑ": 19, "hole_masses_by_direction_mₑ": {"at 8° from b": 10, "at 12° from the normal to the bc plane": 21, "at 3° from the normal to the ab plane": "over 50"}, "hole_mass_within_layers_mₑ": 14, "hole_density_of_states_mass_mₑ": 16, "effective_density_of_valence_states_at_300_K_per_cm3": 1.7e+21, "valence_top_at": "zone-boundary point k = (0, 0, 0.5)", "distance_to_the_next_valence_band_eV": 0.01}, "ground_state": {"method": "r²SCAN+rVV10", "program": "dft", "energy_above_hull_meV_per_atom": 0, "magnetic_order": "none"}, "notes_on_the_results": {"notes": ["Holes, whose edge lies at the zone-boundary point k = (0, 0, 0.5): 10.2 mₑ at 8° from b, 21.4 at 12° from the normal to the bc plane and 88 at 3° from the normal to the ab plane, with a harmonic mean of 19.2. Within the layers the mass runs from 10.2 mₑ at 8° from b to 21.4 at 11° from the normal to the bc plane, with a harmonic mean of 13.8. Their density-of-states mass, with all bands and valleys, is 16.3 mₑ. At the edge's own wavevector, the next band lies 0.06 eV lower. Among the states within 0.1 eV of the edge, that vertical distance falls to about 0.01 eV."]}, "run_times": {"this_property": ["r²SCAN+rVV10 single point with band energies, 5 runs (15 atoms, 60 k-points): from 10 s (bands at 311 k-points) to 16 s (bands at 320 k-points) on 16 vCPUs (AMD EPYC), summing to 67 s.", "BoltzTraP2, band interpolation and Boltzmann transport (15 atoms, 9 bands, 619 irreducible k-points): 13 s on 4 vCPUs (Intel Xeon).", "Together these used 19 vCPU-minutes."]}}